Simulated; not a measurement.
{"formula": "HfO(SO4)", "space_group": "C2/c", "property": "Bader charges", "method": {"name": "r²SCAN, with Bader's analysis of the density", "program": "our DFT code", "known_error": "In our tests on over 100 crystals, our DFT code's and VASP's mean charges of an element differed by 0.01 e in the median, and by about 0.3 e at most, in perchlorates, where our DFT code's match a calculation with all the electrons."}, "notes": ["Sites are numbered by element in the order of the structure's list, and are given only where an element's atoms differ by 0.05 e or more.", "A Bader charge is not an oxidation state: in a salt it's usually smaller, and in an alloy it also counts how the atoms share the space.", "Our own script averages the atoms' charges, and gives any maximum of the density on a bond between two like atoms of a non-metal or metalloid to those atoms.", "The values leave out spin–orbit coupling.", "The remaining notes are on the crystal's structure and ground state.", "The gap in r²SCAN is typically 20 to 30% too narrow, by our tests."], "caution": "The crystal's structure or ground state is in some doubt; see the notes after the results.", "structure": {"cell": {"a": 5.334, "b": 14.388, "c": 9.853, "beta": 91.62}, "sites": [["Hf", "4c", 0.25, 0.25, 0], ["Hf", "4e", 0, 0.0835, 0.25], ["S", "8f", 0.2525, 0.1077, 0.5708], ["O", "8f", -0.0029, 0.3498, 0.416], ["O", "8f", 0.0627, 0.1817, 0.5902], ["O", "8f", 0.2129, 0.1692, 0.1609], ["O", "8f", 0.2199, 0.066, 0.4338], ["O", "8f", 0.2278, 0.0367, 0.6747]], "relaxed_in": "r²SCAN", "starting_structure": "a guess, made by putting other elements into another crystal's structure, and relaxing or resizing it with learned potentials"}, "values": {"mean_charges_e": {"Hf": 2.78, "S": 4.15, "O": -1.39}, "charges_of_unlike_sites_e": {"Hf1": 2.81, "Hf2": 2.75, "O1": -1.42, "O2": -1.41, "O3": -1.26, "O4": -1.42, "O5": -1.43}, "mean_basin_volumes_Å3": {"Hf": 10.3, "S": 3.4, "O": 16.2}}, "ground_state": {"method": "r²SCAN", "program": "our DFT code", "energy_above_hull_meV_per_atom": 18, "magnetic_order": "none"}, "notes_on_the_results": {"notes": ["The remaining notes are on the crystal's structure and ground state.", "Another structure of this formula, one built by analogy with a form of TiSO₅, in space group Pnma, lies 10 meV per atom below the crystal."]}, "run_times": {"this_property": ["Our DFT code, r²SCAN single point with Bader charges (28 atoms, 108 k-points): 30 s on 16 vCPUs (AMD EPYC)."]}}